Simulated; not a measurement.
{"title": "Diffusion of Ag through Ti₂AlC, as an interstitial", "series": ["Ag in conducting carbides, between the sites", "Guests in Ti₂AlC, between the sites"], "method": "Plane-wave PAW DFT in our DFT code, in a neutral periodic cell of the ideal crystal, of fixed size, at 0 K, with no zero-point energy or spin–orbit coupling. The learned potential PET-OMat-S 1.0 proposed starting structures, and gives none of the values. r²SCAN relaxed them with quicker settings: a 2×2×2 k-mesh, a smearing of 0.2 eV, coarser grids, larger cores for a host's late metals, and plane waves that fade out around 390 eV. r²SCAN's energies are single points at those structures, on a 6×6×5 mesh (interpolated from a coarser one) with that cutoff at 450 eV and a search for lower electronic and magnetic states, and are extrapolated from a smearing of 0.1 eV to none. PBEsol, RPBE and optB86b-vdW gave single points on the coarse mesh, with spin only where r²SCAN has moments and with those structures stretched to each one's own lattice, and take r²SCAN's correction for the mesh. HSE06 did likewise at r²SCAN's lattice, for r²SCAN's lowest form and highest saddle alone, though a hybrid on so coarse a mesh is unreliable in a conductor.", "search": "The potential found 13 forms and tried 82 paths between them. r²SCAN then made 17 relaxations, screened the saddles that could matter by single points, and made 8 climbing-image elastic bands, from bent starts. No saddle's vibrations were calculated. The search lets the guest push out a host atom that stays near, but adds no other defect to the ideal crystal. This is diffusion through the perfect lattice, while in a real film grain boundaries are often much faster.", "definitions": "The migration barrier is the highest saddle of the lowest path found on which the guest can travel without end, over the defect's lowest form. The highest saddle over the guest's own element is the solution energy plus the barrier. The guest comes from face-centred cubic Ag. The host's formation energy takes its carbon from diamond. A relaxation volume is by how much the defect would swell the crystal at a fixed shape (which the bulk modulus also assumes), and directions are on the conventional cell's three axes.", "known_errors": "Interstitials' barriers in compounds haven't been checked against measurements. In tests, a final mesh 1.6 times as dense moved 9 barriers by 0.01 eV on average (0.4% of their size, and 0.03 eV at most), and 21 vacancies' formation energies by 0.03 eV on average (1.4% of their size, and 0.13 eV at most). Cells of twice the size moved 14 barriers by 0.09 eV on average (3.0% of their size, and 0.39 eV at most), and 12 vacancies' formation energies by 0.07 eV on average (2.3% of their size, and 0.29 eV at most). VASP in our DFT code's place moved 7 barriers by 0.01 eV on average (0.3% of their size, and 0.02 eV at most), and 4 vacancies' formation energies by 0.01 eV on average (0.3% of their size, and 0.02 eV at most). The search can miss a lower path or form. Of 53 routes that a test searched again, twice as hard and with other potentials, 4 ended with a saddle or a resting form over 0.1 eV lower, and 2 with one that much higher, by up to 23% of the barrier. ", "host": {"name": "Ti₂AlC", "structure": "layered MAX phase", "space_group": "P6_3/mmc (194)", "r²SCAN lattice constants, Å": [3.055, 3.055, 13.717], "r²SCAN bulk modulus, GPa": 147, "supercell": "128 sites, at least 12.22 Å from their images", "formation energy, eV per atom": {"r²SCAN": -0.83, "PBEsol": -0.77, "RPBE": -0.74, "optB86b-vdW": -0.77}, "r²SCAN mean Bader charges, e": {"Ti": 1.45, "Al": -0.82, "C": -2.07}}, "values": {"migration barrier, eV": {"r²SCAN": 0.29, "PBEsol": 0.29, "RPBE": 0.25, "optB86b-vdW": 0.26, "HSE06": 0.29}, "solution energy, eV": {"r²SCAN": 1.23, "PBEsol": 1.14, "RPBE": 1.27, "optB86b-vdW": 1.18}, "highest saddle over the guest's own element, eV": {"r²SCAN": 1.52, "PBEsol": 1.43, "RPBE": 1.52, "optB86b-vdW": 1.44}, "directions": "That barrier is for travel within the (0 0 1) plane or any equivalent.", "migration barrier in all three dimensions (an upper bound), eV": {"r²SCAN": 8.35, "PBEsol": 7.8, "RPBE": 7.73, "optB86b-vdW": 7.84}, "agreement": "r²SCAN, PBEsol, RPBE and optB86b-vdW put the migration barrier from 0.25 to 0.29 eV, a spread of 14% of r²SCAN's value."}, "rates": {"about": "Each is log₁₀ of a rate in s⁻¹, as ν exp(−E/kT) with that functional's energy. ν is 1.1 THz, the frequency in a sine-shaped well of the limiting hop's r²SCAN height, length and mass. That leaves out the entropy and the number of equivalent hops, which can add two or more decades, and an error of 0.1 eV is 0.75 decades at 400 °C. Where the barrier is under a few kT, this law doesn't hold.", "one interstitial's passages over the highest saddle": {"100 °C": {"r²SCAN": 8.2, "PBEsol": 8.1, "RPBE": 8.7, "optB86b-vdW": 8.5}, "400 °C": {"r²SCAN": 9.9, "PBEsol": 9.9, "RPBE": 10.2, "optB86b-vdW": 10.1}, "800 °C": {"r²SCAN": 10.7, "PBEsol": 10.7, "RPBE": 10.9, "optB86b-vdW": 10.8}}}, "the lowest form, in r²SCAN": {"form": "The guest lies off the sites, 1.75 Å from the nearest.", "guest's nearest atoms' distances, Å": {"Al": [2.34, 2.35, 2.35], "Ti": [2.88, 2.88, 2.89, 2.89, 2.89, 2.89]}, "guest's Bader charge, e": -2.38, "guest's Bader volume, Å³": 26.7, "guest's moment, μB": 0.0, "relaxation volume, Å³": 15.2, "atoms around the guest (x y z from it, Å)": "Al 0.30 -2.32 0.00; Al -2.15 0.94 0.00; Al 1.83 1.48 0.00; Ti 1.53 -0.87 -2.27; Ti 1.53 -0.88 2.27; Ti -1.55 -0.89 2.27; Ti -1.55 -0.89 -2.27; Ti -0.02 1.79 2.27; Ti -0.03 1.79 -2.27; C -0.02 0.01 3.41; C -0.02 0.01 -3.41"}, "the highest saddle, in r²SCAN": {"on a hop in which": "the guest moves 3.02 Å", "guest's nearest atoms' distances, Å": {"Al": [2.31, 2.61, 2.61], "Ti": [2.62, 2.62]}, "guest's moment, μB": 0.0, "relaxation volume, Å³": 14.5, "atoms around the guest (x y z from it, Å)": "Al 0.00 -2.31 0.00; Al 1.58 2.08 0.00; Al -1.58 2.08 0.00; Ti 0.00 1.16 -2.35; Ti 0.00 1.16 2.35; Ti 1.54 -1.56 -2.27; Ti 1.54 -1.56 2.27; Ti -1.54 -1.56 -2.27; Ti -1.54 -1.56 2.27; Al 3.09 -0.64 0.00; Al -3.10 -0.64 0.00"}, "path": {"about": "Energies here are r²SCAN's with the quicker settings, over form A, which is the lowest with the final ones. These hops can be repeated without end, and each round advances the guest by 2.65 Å along [2 1 0] on average.", "forms": {"A": {"energy, eV": 0.0, "form": "The guest lies off the sites, 1.75 Å from the nearest."}}, "hops": [{"from": "A", "to": "A", "in which": "the guest moves 3.02 Å", "top, eV": 0.26}]}, "run_times": ["r²SCAN relaxation of the perfect supercell, in our DFT code (128 atoms): 74 s on 16 vCPUs (AMD EPYC).", "r²SCAN single points at the full cutoff, on the fine mesh with a search for lower electronic states, and on the coarse mesh, in our DFT code, 5 runs (128 to 129 atoms): 404 to 1,795 s each on 32 vCPUs (AMD EPYC, Intel Xeon).", "single points in PBEsol, RPBE, optB86b-vdW, in our DFT code, 2 runs (128 to 129 atoms): 131 to 4,356 s each on 8 vCPUs (AMD EPYC, Intel Xeon).", "relaxations of a reference crystal or molecule in each functional, in our DFT code, 10 runs (1 to 8 atoms): 5 to 40 s each on 8 vCPUs (AMD EPYC, Intel Xeon).", "a search for forms and paths with the learned potential PET-OMat-S 1.0, which only proposes structures (129 atoms): 1,585 s on 8 vCPUs (AMD EPYC).", "a stretch of the search for the lowest path, which is many r²SCAN relaxations and elastic bands, in our DFT code, 4 runs (129 atoms): 459 to 4,767 s each on 16 vCPUs (AMD EPYC, Intel Xeon).", "single points in HSE06, in our DFT code (129 atoms): 64 s on one H100."]}